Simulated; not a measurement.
{"series": "Whole layers of Cu", "what_changes": "the substrate", "about": "These values are gathered from the members' own records, and the series may have further members that aren't given here. A pair of members is compared in the methods that have both. The methods disagree on it if two put it in opposite orders, each by more than any stated margin, and it's otherwise too close to tell if one is within that margin. Signs are counted likewise. A percentage is null where the mean size is within the margin. Agreement between methods doesn't show that they're right.", "quantities": [{"quantity": "layer 1's energy per atom over the bulk metal, in eV", "methods_and_checks": ["Slab DFT in our DFT code, on pseudomorphic layers in the face's smallest cell, whose stacking r²SCAN+rVV10 chose and each method relaxed (VASP's values are single points). A negative first layer wets. This method missed our own mark against measurements. In r²SCAN+rVV10 the first layer's sign gave the observed growth in 29 of 35 pairs, and wrongly said 'wets' in 1 and 'does not wet' in 5, while guessing that metals alone are wetted gets 29. Most of the latter misses are cobalt's. Real growth needn't be in equilibrium, and no nitride or carbide was among those pairs. On twelve of their own faces, metals' layers, which should be zero, were within 0.04 eV of it (about 1% of their cohesive energies). The smallest cell can hold a layer that isn't stable. "], "members": [{"member": "Ag(100)", "r²SCAN+rVV10": 0.57, "PBEsol": 0.53, "rev-vdW-DF2": 0.47, "RPBE": 0.5}, {"member": "Ag(110)", "note": "Its own record lists doubts.", "r²SCAN+rVV10": 0.53, "PBEsol": 0.48, "rev-vdW-DF2": 0.43, "RPBE": 0.48}, {"member": "Ag(111)", "r²SCAN+rVV10": 0.58, "PBEsol": 0.54, "rev-vdW-DF2": 0.49, "RPBE": 0.51}, {"member": "Al(100)", "r²SCAN+rVV10": 0.1, "PBEsol": 0.09, "rev-vdW-DF2": 0.09, "RPBE": -0.05}, {"member": "Al(110)", "note": "Its own record lists doubts.", "r²SCAN+rVV10": -0.05, "PBEsol": -0.11, "rev-vdW-DF2": -0.1, "RPBE": -0.21}, {"member": "Al(111)", "r²SCAN+rVV10": 0.26, "PBEsol": 0.23, "rev-vdW-DF2": 0.19, "RPBE": 0.07}, {"member": "Au(100)", "r²SCAN+rVV10": 0.33, "PBEsol": 0.31, "rev-vdW-DF2": 0.28, "RPBE": 0.3}, {"member": "Au(110)", "note": "A stack of 1 under which the substrate had torn or sheared, by over 0.8 Å, was 0.10 eV lower in r²SCAN+rVV10, and was set aside. Its own record lists doubts.", "r²SCAN+rVV10": 0.13, "PBEsol": 0.15, "rev-vdW-DF2": 0.11, "RPBE": 0.15}, {"member": "Au(111)", "r²SCAN+rVV10": 0.49, "PBEsol": 0.48, "rev-vdW-DF2": 0.41, "RPBE": 0.42}, {"member": "Co(0001)", "r²SCAN+rVV10": -0.08, "PBEsol": -0.14, "rev-vdW-DF2": -0.14, "RPBE": -0.11}, {"member": "Fe(100)", "note": "Its own record lists doubts.", "r²SCAN+rVV10": 0.03, "PBEsol": -0.19, "rev-vdW-DF2": -0.2, "RPBE": -0.15}, {"member": "Fe(110)", "r²SCAN+rVV10": -0.14, "PBEsol": -0.17, "rev-vdW-DF2": -0.18, "RPBE": -0.17}, {"member": "Ir(100)", "r²SCAN+rVV10": -0.56, "PBEsol": -0.53, "rev-vdW-DF2": -0.53, "RPBE": -0.52}, {"member": "Ir(110)", "r²SCAN+rVV10": -0.64, "PBEsol": -0.63, "rev-vdW-DF2": -0.62, "RPBE": -0.57}, {"member": "Ir(111)", "r²SCAN+rVV10": -0.19, "PBEsol": -0.17, "rev-vdW-DF2": -0.21, "RPBE": -0.2}, {"member": "Mo(100)", "note": "Its own record lists doubts.", "r²SCAN+rVV10": -0.26, "PBEsol": -0.29, "rev-vdW-DF2": -0.34, "RPBE": -0.34}, {"member": "Mo(110)", "r²SCAN+rVV10": -0.17, "PBEsol": -0.2, "rev-vdW-DF2": -0.25, "RPBE": -0.27}, {"member": "Nb(110)", "r²SCAN+rVV10": -0.02, "PBEsol": -0.05, "rev-vdW-DF2": -0.13, "RPBE": -0.18}, {"member": "Ni(100)", "note": "Its own record lists doubts.", "r²SCAN+rVV10": -0.24, "PBEsol": -0.26, "rev-vdW-DF2": -0.26, "RPBE": -0.23}, {"member": "Ni(110)", "note": "Its own record lists doubts.", "r²SCAN+rVV10": -0.22, "PBEsol": -0.29, "rev-vdW-DF2": -0.29, "RPBE": -0.26}, {"member": "Ni(111)", "note": "Its own record lists doubts.", "r²SCAN+rVV10": -0.11, "PBEsol": -0.16, "rev-vdW-DF2": -0.16, "RPBE": -0.14}, {"member": "Os(0001)", "r²SCAN+rVV10": -0.23, "PBEsol": -0.24, "rev-vdW-DF2": -0.28, "RPBE": -0.27}, {"member": "Pd(100)", "note": "Its own record lists doubts.", "r²SCAN+rVV10": -0.12, "PBEsol": -0.16, "rev-vdW-DF2": -0.19, "RPBE": -0.14}, {"member": "Pd(110)", "note": "Its own record lists doubts.", "r²SCAN+rVV10": -0.23, "PBEsol": -0.27, "rev-vdW-DF2": -0.3, "RPBE": -0.22}, {"member": "Pd(111)", "note": "Its own record lists doubts.", "r²SCAN+rVV10": 0.02, "PBEsol": -0.02, "rev-vdW-DF2": -0.06, "RPBE": -0.02}, {"member": "Pt(100)", "note": "Its own record lists doubts.", "r²SCAN+rVV10": -0.38, "PBEsol": -0.35, "rev-vdW-DF2": -0.38, "RPBE": -0.35}, {"member": "Pt(110)", "note": "Its own record lists doubts.", "r²SCAN+rVV10": -0.55, "PBEsol": -0.52, "rev-vdW-DF2": -0.53, "RPBE": -0.48}, {"member": "Pt(111)", "note": "Its own record lists doubts.", "r²SCAN+rVV10": -0.09, "PBEsol": -0.08, "rev-vdW-DF2": -0.13, "RPBE": -0.11}, {"member": "Re(0001)", "r²SCAN+rVV10": -0.08, "PBEsol": -0.12, "rev-vdW-DF2": -0.17, "RPBE": -0.17}, {"member": "Rh(100)", "r²SCAN+rVV10": -0.33, "PBEsol": -0.33, "rev-vdW-DF2": -0.35, "RPBE": -0.32}, {"member": "Rh(110)", "note": "Its own record lists doubts.", "r²SCAN+rVV10": -0.34, "PBEsol": -0.39, "rev-vdW-DF2": -0.41, "RPBE": -0.35}, {"member": "Rh(111)", "note": "Its own record lists doubts.", "r²SCAN+rVV10": -0.13, "PBEsol": -0.14, "rev-vdW-DF2": -0.18, "RPBE": -0.15}, {"member": "Ru(0001)", "r²SCAN+rVV10": -0.2, "PBEsol": -0.22, "rev-vdW-DF2": -0.26, "RPBE": -0.24}, {"member": "Ta(110)", "r²SCAN+rVV10": -0.15, "PBEsol": -0.14, "rev-vdW-DF2": -0.21, "RPBE": -0.28}, {"member": "Ti(0001)", "note": "Its own record lists doubts.", "r²SCAN+rVV10": -0.05, "PBEsol": -0.15, "rev-vdW-DF2": -0.24, "RPBE": -0.28}, {"member": "TiN(111), with a full layer of O in the places of the next N", "r²SCAN+rVV10": 1.48, "PBEsol": 1.5, "rev-vdW-DF2": 1.24, "RPBE": 1.21}, {"member": "V(100)", "note": "Its own record lists doubts.", "r²SCAN+rVV10": -0.11, "PBEsol": -0.17, "rev-vdW-DF2": -0.24, "RPBE": -0.26}, {"member": "V(110)", "note": "Its own record lists doubts.", "r²SCAN+rVV10": -0.24, "PBEsol": -0.24, "rev-vdW-DF2": -0.28, "RPBE": -0.31}, {"member": "W(100)", "note": "Its own record lists doubts.", "r²SCAN+rVV10": -0.52, "PBEsol": -0.51, "rev-vdW-DF2": -0.52, "RPBE": -0.56}, {"member": "W(110)", "r²SCAN+rVV10": -0.25, "PBEsol": -0.27, "rev-vdW-DF2": -0.3, "RPBE": -0.34}, {"member": "Zn(0001)", "r²SCAN+rVV10": 0.43, "PBEsol": 0.39, "rev-vdW-DF2": 0.38, "RPBE": 0.34}, {"member": "bare MgO(100)", "r²SCAN+rVV10": 1.81, "PBEsol": 1.77, "rev-vdW-DF2": 1.56}, {"member": "bare TaC(100)", "r²SCAN+rVV10": 0.78, "PBEsol": 0.7, "rev-vdW-DF2": 0.61, "RPBE": 0.6}, {"member": "bare TiC(100)", "r²SCAN+rVV10": 0.89, "PBEsol": 0.81, "rev-vdW-DF2": 0.69, "RPBE": 0.68}, {"member": "bare TiN(100)", "r²SCAN+rVV10": 1.1, "PBEsol": 1.07, "rev-vdW-DF2": 0.94, "RPBE": 0.95}, {"member": "bare TiN(111), ending in Ti", "note": "Its own record lists doubts.", "r²SCAN+rVV10": -0.11, "PBEsol": -0.15, "rev-vdW-DF2": -0.28, "RPBE": -0.33}, {"member": "bare WC(0001), ending in W", "r²SCAN+rVV10": -0.09, "PBEsol": -0.15, "rev-vdW-DF2": -0.22, "RPBE": -0.24}, {"member": "bare ZrN(100)", "r²SCAN+rVV10": 1.15, "PBEsol": 1.14, "rev-vdW-DF2": 0.99, "RPBE": 0.98}, {"member": "bare cubic TaN(100)", "note": "Its own record lists doubts.", "r²SCAN+rVV10": 0.77, "PBEsol": 0.9, "rev-vdW-DF2": 0.76, "RPBE": 0.66}, {"member": "bare θ-TaN(0001), ending in Ta", "note": "Its own record lists doubts.", "r²SCAN+rVV10": -0.28, "PBEsol": -0.31, "rev-vdW-DF2": -0.38, "RPBE": -0.41}, {"member": "fcc Co(100)", "r²SCAN+rVV10": -0.08, "PBEsol": -0.24, "rev-vdW-DF2": -0.23, "RPBE": -0.2}, {"member": "fcc Co(110)", "note": "Its own record lists doubts.", "r²SCAN+rVV10": -0.11, "PBEsol": -0.2, "rev-vdW-DF2": -0.2, "RPBE": -0.17}, {"member": "fcc Co(111)", "r²SCAN+rVV10": -0.1, "PBEsol": -0.13, "rev-vdW-DF2": -0.13, "RPBE": -0.11}, {"member": "graphene", "r²SCAN+rVV10": 0.91, "PBEsol": 0.91, "rev-vdW-DF2": 0.76}, {"member": "monolayer h-BN", "r²SCAN+rVV10": 0.94, "PBEsol": 0.94, "rev-vdW-DF2": 0.78}], "agreement": {"margin": 0.04, "PBEsol against r²SCAN+rVV10": {"on_each_member's_sign": {"agree": 52, "disagree": 0, "too_close_to_tell": 3}, "on_each_pair's_order": {"agree": 1260, "disagree": 13, "too_close_to_tell": 212}, "mean_difference": -0.0291, "mean_absolute_difference_as_percent_of_the_mean_size": 10.8, "mean_absolute_difference_in_changes_between_members_as_percent_of_their_mean_size": 9.0}, "rev-vdW-DF2 against r²SCAN+rVV10": {"on_each_member's_sign": {"agree": 52, "disagree": 0, "too_close_to_tell": 3}, "on_each_pair's_order": {"agree": 1249, "disagree": 14, "too_close_to_tell": 222}, "mean_difference": -0.0827, "mean_absolute_difference_as_percent_of_the_mean_size": 22.6, "mean_absolute_difference_in_changes_between_members_as_percent_of_their_mean_size": 13.5}, "RPBE against r²SCAN+rVV10": {"on_each_member's_sign": {"agree": 48, "disagree": 1, "too_close_to_tell": 3}, "on_each_pair's_order": {"agree": 1061, "disagree": 33, "too_close_to_tell": 232}, "mean_difference": -0.0779, "mean_absolute_difference_as_percent_of_the_mean_size": 26.7, "mean_absolute_difference_in_changes_between_members_as_percent_of_their_mean_size": 19.3}}}, {"quantity": "layer 2's energy per atom over the bulk metal, in eV", "methods_and_checks": ["Slab DFT in our DFT code, on pseudomorphic layers in the face's smallest cell, whose stacking r²SCAN+rVV10 chose and each method relaxed (VASP's values are single points). A negative first layer wets. This method missed our own mark against measurements. In r²SCAN+rVV10 the first layer's sign gave the observed growth in 29 of 35 pairs, and wrongly said 'wets' in 1 and 'does not wet' in 5, while guessing that metals alone are wetted gets 29. Most of the latter misses are cobalt's. Real growth needn't be in equilibrium, and no nitride or carbide was among those pairs. On twelve of their own faces, metals' layers, which should be zero, were within 0.04 eV of it (about 1% of their cohesive energies). The smallest cell can hold a layer that isn't stable. "], "members": [{"member": "Ag(100)", "r²SCAN+rVV10": 0.04, "PBEsol": 0.04, "rev-vdW-DF2": 0.04, "RPBE": 0.04}, {"member": "Ag(110)", "note": "In r²SCAN+rVV10's stack of 2, the two layers differ in height by only 0.44 Å, and so are really one denser, buckled layer. The misfit strain of the open face doesn't describe it, and an energy that uses this stack includes that change of structure. Its own record lists doubts.", "r²SCAN+rVV10": 0.34, "PBEsol": 0.33, "rev-vdW-DF2": 0.29, "RPBE": 0.28}, {"member": "Ag(111)", "r²SCAN+rVV10": 0.22, "PBEsol": 0.21, "rev-vdW-DF2": 0.19, "RPBE": 0.18}, {"member": "Al(100)", "r²SCAN+rVV10": 0.17, "PBEsol": 0.15, "rev-vdW-DF2": 0.13, "RPBE": 0.11}, {"member": "Al(110)", "note": "In r²SCAN+rVV10's stack of 2, the two layers differ in height by only 0.52 Å, and so are really one denser, buckled layer. The misfit strain of the open face doesn't describe it, and an energy that uses this stack includes that change of structure. Its own record lists doubts.", "r²SCAN+rVV10": 0.45, "PBEsol": 0.41, "rev-vdW-DF2": 0.38, "RPBE": 0.3}, {"member": "Al(111)", "r²SCAN+rVV10": 0.2, "PBEsol": 0.2, "rev-vdW-DF2": 0.15, "RPBE": 0.12}, {"member": "Au(100)", "r²SCAN+rVV10": 0.07, "PBEsol": 0.08, "rev-vdW-DF2": 0.06, "RPBE": 0.06}, {"member": "Au(110)", "note": "In r²SCAN+rVV10's stack of 2, the two layers differ in height by only 0.50 Å, and so are really one denser, buckled layer. The misfit strain of the open face doesn't describe it, and an energy that uses this stack includes that change of structure. A stack of 1 under which the substrate had torn or sheared, by over 0.8 Å, was 0.10 eV lower in r²SCAN+rVV10, and was set aside. Its own record lists doubts.", "r²SCAN+rVV10": 0.51, "PBEsol": 0.48, "rev-vdW-DF2": 0.42, "RPBE": 0.42}, {"member": "Au(111)", "r²SCAN+rVV10": 0.17, "PBEsol": 0.17, "rev-vdW-DF2": 0.14, "RPBE": 0.13}, {"member": "Co(0001)", "r²SCAN+rVV10": -0.02, "PBEsol": -0.01, "rev-vdW-DF2": 0.0, "RPBE": 0.0}, {"member": "Fe(100)", "note": "Its own record lists doubts.", "r²SCAN+rVV10": -0.02, "PBEsol": 0.04, "rev-vdW-DF2": 0.04, "RPBE": 0.02}, {"member": "Fe(110)", "r²SCAN+rVV10": -0.03, "PBEsol": 0.0, "rev-vdW-DF2": 0.0, "RPBE": -0.01}, {"member": "Ir(100)", "r²SCAN+rVV10": 0.06, "PBEsol": 0.07, "rev-vdW-DF2": 0.04, "RPBE": 0.04}, {"member": "Ir(110)", "r²SCAN+rVV10": -0.02, "PBEsol": 0.0, "rev-vdW-DF2": -0.05, "RPBE": -0.06}, {"member": "Ir(111)", "r²SCAN+rVV10": -0.01, "PBEsol": 0.01, "rev-vdW-DF2": -0.02, "RPBE": -0.03}, {"member": "Mo(100)", "note": "Its own record lists doubts.", "r²SCAN+rVV10": -0.16, "PBEsol": -0.14, "rev-vdW-DF2": -0.15, "RPBE": -0.15}, {"member": "Mo(110)", "r²SCAN+rVV10": 0.13, "PBEsol": 0.14, "rev-vdW-DF2": 0.1, "RPBE": 0.08}, {"member": "Nb(110)", "r²SCAN+rVV10": 0.23, "PBEsol": 0.22, "rev-vdW-DF2": 0.17, "RPBE": 0.15}, {"member": "Ni(100)", "note": "Its own record lists doubts.", "r²SCAN+rVV10": 0.01, "PBEsol": 0.01, "rev-vdW-DF2": 0.01, "RPBE": 0.01}, {"member": "Ni(110)", "note": "Its own record lists doubts.", "r²SCAN+rVV10": -0.04, "PBEsol": -0.03, "rev-vdW-DF2": -0.03, "RPBE": -0.02}, {"member": "Ni(111)", "note": "Its own record lists doubts.", "r²SCAN+rVV10": 0.01, "PBEsol": -0.01, "rev-vdW-DF2": -0.01, "RPBE": 0.0}, {"member": "Os(0001)", "r²SCAN+rVV10": 0.04, "PBEsol": 0.05, "rev-vdW-DF2": 0.03, "RPBE": 0.01}, {"member": "Pd(100)", "note": "Its own record lists doubts.", "r²SCAN+rVV10": 0.0, "PBEsol": 0.0, "rev-vdW-DF2": -0.01, "RPBE": 0.0}, {"member": "Pd(110)", "note": "Its own record lists doubts.", "r²SCAN+rVV10": 0.21, "PBEsol": 0.18, "rev-vdW-DF2": 0.13, "RPBE": 0.13}, {"member": "Pd(111)", "note": "Its own record lists doubts.", "r²SCAN+rVV10": 0.06, "PBEsol": 0.05, "rev-vdW-DF2": 0.04, "RPBE": 0.03}, {"member": "Pt(100)", "note": "Its own record lists doubts.", "r²SCAN+rVV10": 0.05, "PBEsol": 0.06, "rev-vdW-DF2": 0.04, "RPBE": 0.04}, {"member": "Pt(110)", "note": "Its own record lists doubts.", "r²SCAN+rVV10": 0.26, "PBEsol": 0.27, "rev-vdW-DF2": 0.19, "RPBE": 0.18}, {"member": "Pt(111)", "note": "Its own record lists doubts.", "r²SCAN+rVV10": 0.05, "PBEsol": 0.05, "rev-vdW-DF2": 0.03, "RPBE": 0.01}, {"member": "Re(0001)", "r²SCAN+rVV10": 0.0, "PBEsol": 0.03, "rev-vdW-DF2": 0.0, "RPBE": -0.03}, {"member": "Rh(100)", "r²SCAN+rVV10": 0.01, "PBEsol": 0.02, "rev-vdW-DF2": 0.0, "RPBE": 0.01}, {"member": "Rh(110)", "note": "Its own record lists doubts.", "r²SCAN+rVV10": -0.03, "PBEsol": -0.02, "rev-vdW-DF2": -0.05, "RPBE": -0.05}, {"member": "Rh(111)", "note": "Its own record lists doubts.", "r²SCAN+rVV10": -0.01, "PBEsol": 0.0, "rev-vdW-DF2": -0.02, "RPBE": -0.02}, {"member": "Ru(0001)", "r²SCAN+rVV10": 0.05, "PBEsol": 0.05, "rev-vdW-DF2": 0.02, "RPBE": 0.01}, {"member": "Ta(110)", "r²SCAN+rVV10": 0.2, "PBEsol": 0.2, "rev-vdW-DF2": 0.14, "RPBE": 0.12}, {"member": "Ti(0001)", "note": "Its own record lists doubts.", "r²SCAN+rVV10": 0.42, "PBEsol": 0.37, "rev-vdW-DF2": 0.31, "RPBE": 0.29}, {"member": "TiN(111), with a full layer of O in the places of the next N", "r²SCAN+rVV10": 0.01, "PBEsol": 0.02, "rev-vdW-DF2": 0.01, "RPBE": -0.03}, {"member": "V(100)", "note": "Its own record lists doubts.", "r²SCAN+rVV10": -0.12, "PBEsol": -0.1, "rev-vdW-DF2": -0.09, "RPBE": -0.1}, {"member": "V(110)", "note": "Its own record lists doubts.", "r²SCAN+rVV10": -0.01, "PBEsol": -0.01, "rev-vdW-DF2": -0.02, "RPBE": -0.03}, {"member": "W(100)", "note": "Its own record lists doubts.", "r²SCAN+rVV10": -0.26, "PBEsol": -0.22, "rev-vdW-DF2": -0.23, "RPBE": -0.25}, {"member": "W(110)", "r²SCAN+rVV10": 0.09, "PBEsol": 0.12, "rev-vdW-DF2": 0.07, "RPBE": 0.04}, {"member": "Zn(0001)", "r²SCAN+rVV10": -0.01, "PBEsol": -0.01, "rev-vdW-DF2": 0.01, "RPBE": 0.0}, {"member": "bare MgO(100)", "r²SCAN+rVV10": -0.36, "PBEsol": -0.35, "rev-vdW-DF2": -0.26}, {"member": "bare TaC(100)", "r²SCAN+rVV10": -0.21, "PBEsol": -0.19, "rev-vdW-DF2": -0.2, "RPBE": -0.17}, {"member": "bare TiC(100)", "r²SCAN+rVV10": -0.44, "PBEsol": -0.42, "rev-vdW-DF2": -0.43, "RPBE": -0.43}, {"member": "bare TiN(100)", "r²SCAN+rVV10": -0.25, "PBEsol": -0.24, "rev-vdW-DF2": -0.22, "RPBE": -0.18}, {"member": "bare TiN(111), ending in Ti", "note": "Its own record lists doubts.", "r²SCAN+rVV10": 0.35, "PBEsol": 0.36, "rev-vdW-DF2": 0.29, "RPBE": 0.22}, {"member": "bare WC(0001), ending in W", "r²SCAN+rVV10": 0.08, "PBEsol": 0.11, "rev-vdW-DF2": 0.06, "RPBE": 0.02}, {"member": "bare ZrN(100)", "r²SCAN+rVV10": -0.47, "PBEsol": -0.42, "rev-vdW-DF2": -0.43, "RPBE": -0.4}, {"member": "bare cubic TaN(100)", "note": "Its own record lists doubts.", "r²SCAN+rVV10": -0.49, "PBEsol": -0.31, "rev-vdW-DF2": -0.42, "RPBE": -0.4}, {"member": "bare θ-TaN(0001), ending in Ta", "note": "Its own record lists doubts.", "r²SCAN+rVV10": 0.12, "PBEsol": 0.14, "rev-vdW-DF2": 0.07, "RPBE": 0.02}, {"member": "fcc Co(100)", "r²SCAN+rVV10": -0.01, "PBEsol": 0.01, "rev-vdW-DF2": 0.0, "RPBE": 0.01}, {"member": "fcc Co(110)", "note": "Its own record lists doubts.", "r²SCAN+rVV10": -0.08, "PBEsol": -0.04, "rev-vdW-DF2": -0.03, "RPBE": -0.03}, {"member": "fcc Co(111)", "r²SCAN+rVV10": -0.05, "PBEsol": -0.01, "rev-vdW-DF2": -0.01, "RPBE": 0.0}, {"member": "graphene", "r²SCAN+rVV10": 0.2, "PBEsol": 0.17, "rev-vdW-DF2": 0.19}, {"member": "monolayer h-BN", "r²SCAN+rVV10": 0.17, "PBEsol": 0.14, "rev-vdW-DF2": 0.17}], "agreement": {"margin": 0.04, "PBEsol against r²SCAN+rVV10": {"on_each_member's_sign": {"agree": 34, "disagree": 0, "too_close_to_tell": 21}, "on_each_pair's_order": {"agree": 1162, "disagree": 1, "too_close_to_tell": 322}, "mean_difference": 0.01, "mean_absolute_difference_as_percent_of_the_mean_size": 14.0, "mean_absolute_difference_in_changes_between_members_as_percent_of_their_mean_size": 13.2}, "rev-vdW-DF2 against r²SCAN+rVV10": {"on_each_member's_sign": {"agree": 29, "disagree": 0, "too_close_to_tell": 26}, "on_each_pair's_order": {"agree": 1114, "disagree": 0, "too_close_to_tell": 371}, "mean_difference": -0.0109, "mean_absolute_difference_as_percent_of_the_mean_size": 21.5, "mean_absolute_difference_in_changes_between_members_as_percent_of_their_mean_size": 20.0}, "RPBE against r²SCAN+rVV10": {"on_each_member's_sign": {"agree": 23, "disagree": 0, "too_close_to_tell": 29}, "on_each_pair's_order": {"agree": 929, "disagree": 0, "too_close_to_tell": 397}, "mean_difference": -0.0227, "mean_absolute_difference_as_percent_of_the_mean_size": 31.0, "mean_absolute_difference_in_changes_between_members_as_percent_of_their_mean_size": 27.0}}}, {"quantity": "the first layer buried under the substrate's top one, over lying on it, in eV per atom", "methods_and_checks": ["Slab DFT in our DFT code, on pseudomorphic layers in the face's smallest cell, whose stacking r²SCAN+rVV10 chose and each method relaxed (VASP's values are single points). A negative first layer wets. This method missed our own mark against measurements. In r²SCAN+rVV10 the first layer's sign gave the observed growth in 29 of 35 pairs, and wrongly said 'wets' in 1 and 'does not wet' in 5, while guessing that metals alone are wetted gets 29. Most of the latter misses are cobalt's. Real growth needn't be in equilibrium, and no nitride or carbide was among those pairs. On twelve of their own faces, metals' layers, which should be zero, were within 0.04 eV of it (about 1% of their cohesive energies). The smallest cell can hold a layer that isn't stable. "], "members": [{"member": "Ag(100)", "r²SCAN+rVV10": -0.33, "PBEsol": -0.33, "rev-vdW-DF2": -0.29, "RPBE": -0.31}, {"member": "Ag(110)", "note": "Its own record lists doubts.", "r²SCAN+rVV10": -0.02, "PBEsol": -0.03, "rev-vdW-DF2": -0.02, "RPBE": -0.05}, {"member": "Ag(111)", "r²SCAN+rVV10": -0.26, "PBEsol": -0.27, "rev-vdW-DF2": -0.24, "RPBE": -0.25}, {"member": "Al(100)", "r²SCAN+rVV10": -0.36, "PBEsol": -0.38, "rev-vdW-DF2": -0.35, "RPBE": -0.22}, {"member": "Al(110)", "note": "Its own record lists doubts.", "r²SCAN+rVV10": 0.05, "PBEsol": 0.12, "rev-vdW-DF2": 0.1, "RPBE": 0.15}, {"member": "Al(111)", "r²SCAN+rVV10": -0.38, "PBEsol": -0.35, "rev-vdW-DF2": -0.32, "RPBE": -0.23}, {"member": "Au(100)", "r²SCAN+rVV10": -0.53, "PBEsol": -0.51, "rev-vdW-DF2": -0.47, "RPBE": -0.49}, {"member": "Au(110)", "note": "A stack of 1 under which the substrate had torn or sheared, by over 0.8 Å, was 0.10 eV lower in r²SCAN+rVV10, and was set aside. Its own record lists doubts.", "r²SCAN+rVV10": -0.02, "PBEsol": -0.01, "rev-vdW-DF2": -0.02, "RPBE": -0.07}, {"member": "Au(111)", "r²SCAN+rVV10": -0.53, "PBEsol": -0.51, "rev-vdW-DF2": -0.46, "RPBE": -0.49}, {"member": "Co(0001)", "r²SCAN+rVV10": 0.42, "PBEsol": 0.47, "rev-vdW-DF2": 0.47, "RPBE": 0.45}, {"member": "Fe(100)", "note": "Its own record lists doubts.", "r²SCAN+rVV10": 0.59, "PBEsol": 0.83, "rev-vdW-DF2": 0.83, "RPBE": 0.76}, {"member": "Fe(110)", "r²SCAN+rVV10": 0.44, "PBEsol": 0.55, "rev-vdW-DF2": 0.54, "RPBE": 0.49}, {"member": "Ir(100)", "r²SCAN+rVV10": 1.11, "PBEsol": 1.14, "rev-vdW-DF2": 1.1, "RPBE": 1.07}, {"member": "Ir(110)", "r²SCAN+rVV10": 1.0, "PBEsol": 1.06, "rev-vdW-DF2": 1.0, "RPBE": 0.94}, {"member": "Ir(111)", "r²SCAN+rVV10": 0.33, "PBEsol": 0.37, "rev-vdW-DF2": 0.39, "RPBE": 0.34}, {"member": "Mo(100)", "note": "Its own record lists doubts.", "r²SCAN+rVV10": 1.21, "PBEsol": 1.24, "rev-vdW-DF2": 1.28, "RPBE": 1.33}, {"member": "Mo(110)", "r²SCAN+rVV10": 1.12, "PBEsol": 1.09, "rev-vdW-DF2": 1.11, "RPBE": 1.13}, {"member": "Nb(110)", "r²SCAN+rVV10": 0.76, "PBEsol": 0.75, "rev-vdW-DF2": 0.8, "RPBE": 0.85}, {"member": "Ni(100)", "note": "Its own record lists doubts.", "r²SCAN+rVV10": 0.39, "PBEsol": 0.42, "rev-vdW-DF2": 0.41, "RPBE": 0.4}, {"member": "Ni(110)", "note": "Its own record lists doubts.", "r²SCAN+rVV10": 0.37, "PBEsol": 0.43, "rev-vdW-DF2": 0.42, "RPBE": 0.4}, {"member": "Ni(111)", "note": "Its own record lists doubts.", "r²SCAN+rVV10": 0.24, "PBEsol": 0.22, "rev-vdW-DF2": 0.22, "RPBE": 0.22}, {"member": "Os(0001)", "r²SCAN+rVV10": 1.11, "PBEsol": 1.11, "rev-vdW-DF2": 1.12, "RPBE": 1.08}, {"member": "Pd(100)", "note": "Its own record lists doubts.", "r²SCAN+rVV10": -0.12, "PBEsol": -0.08, "rev-vdW-DF2": -0.06, "RPBE": -0.11}, {"member": "Pd(110)", "note": "Its own record lists doubts.", "r²SCAN+rVV10": 0.1, "PBEsol": 0.13, "rev-vdW-DF2": 0.12, "RPBE": 0.04}, {"member": "Pd(111)", "note": "Its own record lists doubts.", "r²SCAN+rVV10": -0.24, "PBEsol": -0.23, "rev-vdW-DF2": -0.19, "RPBE": -0.23}, {"member": "Pt(100)", "note": "Its own record lists doubts.", "r²SCAN+rVV10": 0.06, "PBEsol": 0.12, "rev-vdW-DF2": 0.11, "RPBE": 0.07}, {"member": "Pt(110)", "note": "Its own record lists doubts.", "r²SCAN+rVV10": 0.29, "PBEsol": 0.37, "rev-vdW-DF2": 0.33, "RPBE": 0.24}, {"member": "Pt(111)", "note": "Its own record lists doubts.", "r²SCAN+rVV10": -0.4, "PBEsol": -0.34, "rev-vdW-DF2": -0.3, "RPBE": -0.35}, {"member": "Re(0001)", "r²SCAN+rVV10": 1.09, "PBEsol": 1.11, "rev-vdW-DF2": 1.14, "RPBE": 1.12}, {"member": "Rh(100)", "r²SCAN+rVV10": 0.56, "PBEsol": 0.67, "rev-vdW-DF2": 0.66, "RPBE": 0.58}, {"member": "Rh(110)", "note": "Its own record lists doubts.", "r²SCAN+rVV10": 0.53, "PBEsol": 0.64, "rev-vdW-DF2": 0.62, "RPBE": 0.53}, {"member": "Rh(111)", "note": "Its own record lists doubts.", "r²SCAN+rVV10": 0.24, "PBEsol": 0.31, "rev-vdW-DF2": 0.33, "RPBE": 0.27}, {"member": "Ru(0001)", "r²SCAN+rVV10": 0.89, "PBEsol": 0.96, "rev-vdW-DF2": 0.97, "RPBE": 0.92}, {"member": "Ta(110)", "r²SCAN+rVV10": 0.97, "PBEsol": 0.93, "rev-vdW-DF2": 0.96, "RPBE": 1.03}, {"member": "Ti(0001)", "note": "Its own record lists doubts.", "r²SCAN+rVV10": 0.56, "PBEsol": 0.55, "rev-vdW-DF2": 0.58, "RPBE": 0.63}, {"member": "V(100)", "note": "Its own record lists doubts.", "r²SCAN+rVV10": 0.48, "PBEsol": 0.97, "rev-vdW-DF2": 0.99, "RPBE": 0.87}, {"member": "V(110)", "note": "Its own record lists doubts.", "r²SCAN+rVV10": 0.73, "PBEsol": 0.76, "rev-vdW-DF2": 0.79, "RPBE": 0.81}, {"member": "W(100)", "note": "Its own record lists doubts.", "r²SCAN+rVV10": 1.61, "PBEsol": 1.59, "rev-vdW-DF2": 1.6, "RPBE": 1.67}, {"member": "W(110)", "r²SCAN+rVV10": 1.42, "PBEsol": 1.34, "rev-vdW-DF2": 1.35, "RPBE": 1.39, "r²SCAN+rVV10 in VASP": 1.43}, {"member": "Zn(0001)", "r²SCAN+rVV10": -0.47, "PBEsol": -0.44, "rev-vdW-DF2": -0.4, "RPBE": -0.36}, {"member": "fcc Co(100)", "r²SCAN+rVV10": 0.49, "PBEsol": 0.62, "rev-vdW-DF2": 0.6, "RPBE": 0.58}, {"member": "fcc Co(110)", "note": "Its own record lists doubts.", "r²SCAN+rVV10": 0.5, "PBEsol": 0.66, "rev-vdW-DF2": 0.66, "RPBE": 0.62}, {"member": "fcc Co(111)", "r²SCAN+rVV10": 0.41, "PBEsol": 0.45, "rev-vdW-DF2": 0.45, "RPBE": 0.43, "r²SCAN+rVV10 in VASP": 0.42}], "agreement": {"margin": 0.04, "PBEsol against r²SCAN+rVV10": {"on_each_member's_sign": {"agree": 41, "disagree": 0, "too_close_to_tell": 2}, "on_each_pair's_order": {"agree": 845, "disagree": 10, "too_close_to_tell": 48}, "mean_difference": 0.0486, "mean_absolute_difference_as_percent_of_the_mean_size": 10.9, "mean_absolute_difference_in_changes_between_members_as_percent_of_their_mean_size": 12.4}, "rev-vdW-DF2 against r²SCAN+rVV10": {"on_each_member's_sign": {"agree": 41, "disagree": 0, "too_close_to_tell": 2}, "on_each_pair's_order": {"agree": 841, "disagree": 7, "too_close_to_tell": 55}, "mean_difference": 0.0586, "mean_absolute_difference_as_percent_of_the_mean_size": 11.7, "mean_absolute_difference_in_changes_between_members_as_percent_of_their_mean_size": 11.6}, "RPBE against r²SCAN+rVV10": {"on_each_member's_sign": {"agree": 40, "disagree": 0, "too_close_to_tell": 3}, "on_each_pair's_order": {"agree": 842, "disagree": 7, "too_close_to_tell": 54}, "mean_difference": 0.0428, "mean_absolute_difference_as_percent_of_the_mean_size": 10.9, "mean_absolute_difference_in_changes_between_members_as_percent_of_their_mean_size": 12.3}, "r²SCAN+rVV10 in VASP against r²SCAN+rVV10": {"on_each_member's_sign": {"agree": 2, "disagree": 0}, "on_each_pair's_order": {"agree": 1, "disagree": 0}, "mean_difference": 0.01, "mean_absolute_difference_as_percent_of_the_mean_size": 1.1, "mean_absolute_difference_in_changes_between_members_as_percent_of_their_mean_size": 0.0}}}]}